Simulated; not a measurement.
{"formula": "NaRaTiNbO6", "space_group": "F-43m", "property": "band gap", "method": {"name": "HSE06, without phonons or spin–orbit coupling, but for the values that name the coupling", "program": "dft", "known_error": "In our tests on 25 oxides of early transition metals to which it gave 2 to 4 eV, HSE06 missed the measured gap, mostly an edge of absorption, by 0.4 eV on average, and was usually too wide."}, "notes": ["The change that spin–orbit coupling makes to the gap is from HSE06 made self-consistent with it.", "The remaining notes are on the crystal's structure and ground state.", "Nearly all the compounds of Ra from which the hull is built are copies of like elements' compounds, so a missing competing phase is likelier than usual."], "structure": {"cell": {"a": 8}, "sites": [["Na", "4a", 0, 0, 0], ["Ra", "4b", 0.5, 0.5, 0.5], ["Ti", "4c", 0.25, 0.25, 0.25], ["Nb", "4d", 0.75, 0.75, 0.75], ["O", "24g", 0.0009, 0.25, 0.25]], "relaxed_in": "r²SCAN", "starting_structure": "a guess, made by putting other elements into another crystal's structure, with its cell estimated from like compounds, by learned potentials and a fit to DFT's volumes"}, "values": {"band_gap_eV": 3.02, "gap_type": "direct", "valence_top_at": "Γ", "conduction_bottom_at": "Γ", "least_direct_gap_eV": 3.02, "band_gap_with_spin_orbit_eV": 2.99, "least_direct_gap_with_spin_orbit_eV": 2.99}, "ground_state": {"method": "r²SCAN", "program": "dft", "energy_above_hull_meV_per_atom": 53, "band_gap_eV": 2.05, "band_gap_with_spin_orbit_eV": 2.02, "magnetic_order": "none"}, "run_times": {"this_property": ["HSE06 single point, 2 runs (10 atoms): 7 s (3×3×3 k-mesh) and 26 s (4×4×4 k-mesh) on 16 vCPUs (Intel Xeon).", "HSE06+SOC single point (10 atoms, 3×3×3 k-mesh): 38 s on 16 vCPUs (AMD EPYC).", "Together these used 19 vCPU-minutes."]}}